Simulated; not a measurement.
{"formula": "Sr3SiO", "space_group": "Imma", "property": "Seebeck coefficient against doping and temperature", "of": {"carriers": "holes"}, "method": {"name": "Boltzmann equation at a constant relaxation time, on r²SCAN's bands with spin–orbit coupling and without rVV10", "program": "The DFT code and BoltzTraP2 26.3.1", "known_error": "In our tests on 18 doped crystals with gaps under 1 eV in r²SCAN, it missed 76 measured coefficients by 24 μV/K in the median, and nine in ten by under 100."}, "notes": ["BoltzTraP2 interpolated the bands from 173 k-points that symmetry leaves distinct, and misses further points near the edges by about 2 meV.", "Each mass is that of one parabolic band with as many holes and the same conductivity or Seebeck coefficient. Those are of the holes alone, and count the undoped crystal's own among them.", "The values without an axis are for grains of all orientations side by side.", "While one sign of carrier conducts, the coefficient depends on how the relaxation time changes with energy, and not on its length. The second set of values has scattering in proportion to the density of states, which in doped crystals missed measurements by more, nearly always falling short, and sometimes had the wrong sign.", "Doping only moves the Fermi level in the static crystal's bands, which is crude at 10²¹ per cm³. Phonon drag and polarons are left out, and whether the crystal can be so doped or so heated isn't calculated.", "The remaining notes are on the crystal's structure and ground state.", "A measured crystal that otherwise matches it is reported with a distortion to a lower symmetry, which the calculated one lacks."], "caution": "Some of these results are doubtful; see the notes after them.", "structure": {"cell": {"a": 7.077, "b": 10.032, "c": 7.121}, "sites": [["Sr", "4e", 0, 0.25, 0.0594], ["Sr", "8g", 0.25, 0.5308, 0.25], ["Si", "4e", 0, 0.25, 0.504], ["O", "4a", 0, 0, 0]], "relaxed_in": "r²SCAN+rVV10", "starting_structure": "a guess, made by putting other elements into another crystal's structure, and relaxing or resizing it with learned potentials"}, "values": {"net_doping_per_cm3": [1e+18, 1e+19, 1e+20, 1e+21], "seebeck_coefficient_microvolt_per_K": {"300 K": [358, 197, 85, 27], "600 K": [335, 310, 151, 53], "900 K": [63, 280, 203, 78]}, "seebeck_coefficient_with_scattering_by_density_of_states_microvolt_per_K": {"300 K": [232, 84, 33, -8], "600 K": [236, 187, 66, -13], "900 K": [2, 164, 103, -7]}, "seebeck_coefficient_by_axis_microvolt_per_K": {"a": {"300 K": [339, 184, 89, 28], "600 K": [315, 308, 155, 55], "900 K": [34, 270, 208, 82]}, "b": {"300 K": [418, 228, 83, 26], "600 K": [360, 322, 150, 52], "900 K": [100, 295, 203, 77]}, "c": {"300 K": [335, 180, 84, 26], "600 K": [329, 300, 148, 51], "900 K": [55, 272, 200, 76]}}, "conductivity_over_relaxation_time_1e18_per_ohm_m_s": {"300 K": [0.13, 1.2, 9.8, 52], "600 K": [0.14, 1.0, 8.8, 49], "900 K": [0.66, 1.0, 7.5, 44]}, "conductivity_over_relaxation_time_by_axis_1e18_per_ohm_m_s": {"a": {"300 K": [0.13, 1.1, 8.8, 51], "600 K": [0.13, 0.93, 8.1, 48], "900 K": [0.65, 0.98, 7.0, 43]}, "b": {"300 K": [0.1, 1.1, 11, 56], "600 K": [0.14, 1.1, 9.7, 53], "900 K": [0.66, 1.1, 8.2, 47]}, "c": {"300 K": [0.16, 1.3, 9.7, 50], "600 K": [0.15, 1.1, 8.7, 47], "900 K": [0.67, 1.1, 7.4, 42]}}, "undoped_seebeck_coefficient_microvolt_per_K": {"300 K": -25, "600 K": 12, "900 K": 17}, "undoped_seebeck_coefficient_with_scattering_by_density_of_states_microvolt_per_K": {"300 K": 122, "600 K": -4, "900 K": -30}, "undoped_seebeck_coefficient_by_axis_microvolt_per_K": {"a": {"300 K": -22, "600 K": -24, "900 K": -12}, "b": {"300 K": -136, "600 K": 45, "900 K": 55}, "c": {"300 K": 65, "600 K": 15, "900 K": 9}}, "undoped_conductivity_over_relaxation_time_1e18_per_ohm_m_s": {"300 K": 0.00078, "600 K": 0.099, "900 K": 0.65}, "undoped_conductivity_over_relaxation_time_by_axis_1e18_per_ohm_m_s": {"a": {"300 K": 0.00079, "600 K": 0.097, "900 K": 0.65}, "b": {"300 K": 0.0007, "600 K": 0.096, "900 K": 0.64}, "c": {"300 K": 0.00085, "600 K": 0.1, "900 K": 0.66}}, "undoped_carriers_of_each_sign_per_cm3": {"300 K": 2900000000000000.0, "600 K": 4.7e+17, "900 K": 3.8e+18}, "fermi_level_below_the_valence_band_top_eV": {"300 K": [-0.03, 0.05, 0.17, 0.43], "600 K": [-0.13, -0.02, 0.14, 0.41], "900 K": [-0.18, -0.1, 0.09, 0.38]}, "conductivity_mass_in_electron_masses": {"300 K": [0.22, 0.24, 0.29, 0.54], "600 K": [0.27, 0.28, 0.32, 0.57], "900 K": [0.34, 0.34, 0.38, 0.64]}, "seebeck_mass_in_electron_masses": {"300 K": [0.35, 0.43, 0.64, 0.89], "600 K": [0.54, 0.56, 0.66, 0.9], "900 K": [0.66, 0.66, 0.72, 0.91]}, "highest_power_factor_over_relaxation_time_1e10_W_per_m_K2_s": {"300 K": 7.2, "600 K": 20, "900 K": 35}, "doping_at_that_power_factor_per_cm3": {"300 K": 8e+19, "600 K": 1e+20, "900 K": 3e+20}, "seebeck_coefficient_at_that_power_factor_microvolt_per_K": {"300 K": 95, "600 K": 129, "900 K": 143}, "with_a_coefficient_of_at_least_100_microvolt_per_K": {"highest_power_factor_over_relaxation_time_1e10_W_per_m_K2_s": {"300 K": 7.1}, "doping_at_that_power_factor_per_cm3": {"300 K": 7e+19}, "seebeck_coefficient_at_that_power_factor_microvolt_per_K": {"300 K": 101}}, "gap_of_these_bands_eV": 0.37}, "ground_state": {"method": "r²SCAN+rVV10", "program": "dft", "energy_above_hull_meV_per_atom": 0, "magnetic_order": "none"}, "notes_on_the_results": {"notes": ["The undoped crystal's own electrons and holes change the coefficient by 10 μV/K or more up to 10¹⁸ per cm³ at 600 K and up to 10¹⁹ at 900 K, and the second set's often at heavier doping and lower temperature too. Those values hang on the gap, and on giving electrons and holes the same relaxation time. r²SCAN usually makes a gap too narrow. HSE06 gives these bands a gap of 0.58 eV.", "The bands have a gap of 0.37 eV, against a gap of 0.37 eV without spin–orbit coupling.", "Within 0.3 eV of their top, the valence bands have maxima at Γ (one valley), at Γ (one valley, 0.05 eV lower) and at Γ (one valley, 0.11 eV lower).", "The undoped values hang on the gap, and the coefficient above all on the assumption that electrons and holes have the same relaxation time. At 300, 600 and 900 K the two sets disagree even in its sign, so the bands alone don't settle it. At 300 K they hold only for a perfect crystal, since a real one's defects can outnumber so few carriers.", "The highest power factor is sought among the dopings of 10¹⁷ to 10²¹ per cm³ that give the coefficient the carriers' own sign, and leave the Fermi level within 0.5 eV of the gap. At 300 K its coefficient is under 100 μV/K in size, so the carriers' own conduction of heat would leave a poor thermoelectric.", "The remaining notes are on the crystal's structure and ground state.", "In r²SCAN+rVV10, a gap as narrow as this crystal's is often half the real one, or less."]}, "run_times": {"this_property": ["r²SCAN single point, 2 runs (10 atoms): 7 s (48 k-points) and 9 s (144 k-points) on 4 vCPUs (AMD EPYC).", "r²SCAN single point with band energies (10 atoms, 108 k-points, bands at 98 k-points): 9 s on 16 vCPUs (AMD EPYC).", "r²SCAN single point with band energies, 2 runs (10 atoms, 108 k-points, bands at 5 k-points): 9 to 10 s each on 4 vCPUs (AMD EPYC).", "r²SCAN+SOC single point with band energies, 4 runs (10 atoms, 4×4×4 k-mesh): from 9 s (bands at 64 k-points) to 16 s (bands at 55 k-points) on 16 vCPUs (AMD EPYC), summing to 56 s.", "BoltzTraP2, band interpolation and Boltzmann transport (10 atoms, 14 bands, 173 irreducible k-points): 14 s on 4 vCPUs (AMD EPYC).", "BoltzTraP2, band interpolation and search for valleys (10 atoms, 14 bands, 173 irreducible k-points): 9 s on 4 vCPUs (AMD EPYC).", "Together these used 21 vCPU-minutes."]}}